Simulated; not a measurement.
{"material": "R-3 Y₆WO₁₂(01-12) on F-43m GaP(110)", "family": "junctions of semiconductors and insulators", "design": {"substrate": "GaP", "film": "Y6WO12", "fit": 1}, "method": "One abrupt interface between two stoichiometric slabs in vacuum, at 0 K, with the film strained to the substrate. Indices are on the axes of each space group's standard setting. Each crystal was relaxed beforehand in r²SCAN+rVV10 in VASP. The learned potential PET-MAD ranked its faces and endings, and with D3 chose the arrangement, and but for magnetic metals and some other magnets set the film's thinning and inner displacements and each slab's far face, which DFT holds as they are. r²SCAN+rVV10 in our DFT code (PAW, 480 eV, dipole correction) relaxed up to 6 Å on each side of the interface, and the same atoms of each slab alone, for up to three pairs of endings. The values are those of the pair with the highest work of separation less the cost of its two cuts, which is the potential's less what the bare slabs gain in DFT. Band edges are those of the unstrained bulk crystals in HSE06, plus any spin–orbit shift from r²SCAN in VASP, lined up by the atoms' potentials in each slab's middle, and followed to the interface along any field there.", "check_against_measurements": {"summary": "The valence offsets were compared with published measurements on 103 pairs, whatever face was measured, and the conduction offsets on 40, many of them derived from measured gaps. They were 0.91 and 0.93 eV off (root mean square). Half of the valence offsets were within 0.38 eV, but 19 missed by over 1 eV, and the worst by 3.9 eV. Sorted afterwards, those with a face that is said to be made neutral by a partly filled plane, or with a warning of a field, did no better than predicting no change, and those with a gap of over 6 eV were about 1.2 eV off. The work and the dipole are unchecked. About a fifth of the library was added after this comparison: most of its magnets, ordered alloys and semimetals, every crystal of over 24 atoms, and those with Pr, Nd or a noble gas.", "properties": {"valence offset": {"bar": "missed, with a mean error in a change of 0.92 eV, against a bar of 0.35 and 1.76 for predicting no change", "least_change_taken_as_resolved": "0.95 eV"}, "conduction offset": {"bar": "missed, with a mean error in a change of 0.70 eV, against a bar of 0.35 and 1.42 for predicting no change", "least_change_taken_as_resolved": "0.95 eV"}}}, "known_limit": "Our DFT code often warns that a k-mesh, which is shifted off Γ, lacks the crystal's symmetry. For 107 bulk crystals with that warning, the HSE06 gaps were within 0.1 eV of VASP's. Its effect on the slabs is untested.", "warnings": ["Nothing tests how far the two crystals would react in time, or whether this interface could be grown. Other faces, endings or oxygen contents can give very different values."], "substrate": {"formula": "GaP", "space_group": "F-43m", "lattice_lengths_A": [5.434, 5.434, 5.434], "face": "(110)", "cells_in_the_ending": 1, "outer_planes_before_relaxing": "GaP, GaP at 1.9 Å", "on_the_relaxed_bare_face": "each element's outermost atom lies at a depth of 0.0 Å for P and 0.6 Å for Ga", "hse06_gap_eV": 2.21, "r2scan_rvv10_gap_without_spin_orbit_coupling_eV": 1.79, "spin_orbit_coupling_included": true, "bare_ionisation_energy_eV": 5.75, "bare_electron_affinity_eV": 3.53}, "film": {"formula": "Y6WO12", "space_group": "R-3", "lattice_lengths_A": [9.737, 9.737, 9.293], "face": "(01-12)", "cells_in_the_ending": 1, "outer_planes_before_relaxing": "Y, O₂ at 0.7 Å, YO₂ at 1.2 Å, YO₂ at 2.0 Å", "on_the_relaxed_bare_face": "each element's outermost atom lies at a depth of 0.0 Å for O, 0.1 Å for Y and 2.2 Å for W", "note": "The lattice lengths are the unstrained crystal's, and the bare levels the strained film's.", "hse06_gap_eV": 4.42, "r2scan_rvv10_gap_without_spin_orbit_coupling_eV": 3.46, "spin_orbit_coupling_included": true, "bare_ionisation_energy_eV": 5.67, "bare_electron_affinity_eV": 1.25}, "fit": "1 cell of Y₆WO₁₂(01-12) on 3 of GaP(110), with [01-1-1] along [1-1-2], in 62.6 Å² and 155 atoms; the film is strained by +3.7% and −3.3% in the plane and +0.0% along its normal", "values": {"valence_offset_eV": -1.83, "conduction_offset_eV": 0.38, "work_of_separation_J_per_m2": 1.21, "shortest_distance_across_A": 1.9, "interface_dipole_eV": -1.91, "alignment": "straddling (type I), with the lower conduction edge in GaP and the higher valence edge in GaP"}, "standard_errors": {}, "definitions": {"valence_offset_eV": "The film's valence edge less the substrate's.", "conduction_offset_eV": "The film's conduction edge less the substrate's.", "work_of_separation_J_per_m2": "The energy to part the interface into two relaxed slabs, with the film still strained.", "shortest_distance_across_A": "The shortest distance between an atom of the substrate and one of the film.", "interface_dipole_eV": "How far joining raises the film's levels against the substrate's, from where a common vacuum level puts them."}, "search": ["the learned potential PET-MAD, with D3's dispersion, relaxed 64 placings of 2 pairs of endings, and has a work of separation of 1.25 J/m² for this one", "GaP ends, before relaxing and in one cell of its face, in GaP, GaP at 1.9 Å", "Y₆WO₁₂ ends, before relaxing and in one cell of its face, in Y, O₂ at 0.7 Å, YO₂ at 1.2 Å, YO₂ at 2.0 Å"], "other_endings": ["in the same DFT with Y₆WO₁₂ ending in O, Y at 0.6 Å, O at 1.0 Å, YO₂ at 1.5 Å (the cut goes through a plane of YO₂, and leaves it partly filled, with O), which ranks 0.12 J/m² behind: valence offset −2.84 eV, conduction offset −0.64 eV, dipole −1.28 eV and work of separation 0.96 J/m², with a bare ionisation energy of 7.31 eV for Y₆WO₁₂ and O–Ga nearest across (its joined cell's furthest atom, of Ga, moved 0.45 Å)"], "bonding": "shortest distance across 1.90 Å (O–Ga, the film's atom first); contacts within 1.17 times their covalent radii and 0.7 Å of both atoms' shortest: O–Ga 3.2 per nm² at 1.90–1.92 Å, Y–P 6.4 per nm² at 2.76–3.44 Å, Y–Ga 1.6 per nm² at 3.22 Å", "structure": {"cell_A": [[3.843, 5.434, 0.0], [-7.685, 5.434, 0.0], [0.0, 0.0, 53.76]], "symbols": "Ga P Ga P Ga P Ga P Ga P Ga P Ga P Ga P Ga P Ga P Ga P Ga P Ga P Ga P Ga P Ga P Ga P Ga P Ga P Ga P Ga P Ga P Ga P Ga P Ga P Ga P Ga P Ga P Ga P Ga P Y O O O Y O Y O O W O O Y O Y O O O Y Y O O O Y O Y O O W O O Y O Y O O O Y Y O O O Y O Y O O W O O Y O Y O O O Y Y O O O Y O Y O O W O O Y O Y O O O Y Y O O O Y O Y O O W O O Y O Y O O O Y", "substrate_atoms": 60, "positions_from_the_learned_potential_A": [[-1.93, 7.77, 7.83], [-3.85, 6.64, 7.23], [-3.84, 5.44, 9.28], [-5.77, 4.08, 9.37], [-1.92, 8.14, 11.3], [-3.84, 6.77, 11.26], [-3.84, 5.43, 13.2], [-1.92, 9.51, 13.2], [-1.92, 8.15, 15.12], [-3.84, 6.79, 15.12], [-3.84, 5.43, 17.04], [-1.92, 9.51, 17.04], [-1.92, 8.15, 18.96], [-3.84, 6.79, 18.96], [-3.83, 5.41, 20.87], [-1.91, 9.5, 20.86], [-1.91, 8.11, 22.76], [-3.82, 6.77, 22.78], [-3.72, 5.31, 24.64], [-1.93, 9.49, 24.64], [-5.77, 7.77, 7.83], [-0.01, 1.2, 7.23], [-0.0, 0.0, 9.28], [1.92, 4.08, 9.37], [-5.76, 8.14, 11.3], [-0.0, 1.34, 11.26], [0.0, 0.0, 13.2], [1.92, 4.08, 13.2], [1.92, 2.72, 15.12], [0.0, 1.36, 15.12], [0.0, 0.0, 17.04], [1.92, 4.08, 17.04], [1.92, 2.72, 18.96], [0.0, 1.36, 18.96], [-7.67, 5.43, 20.84], [1.92, 4.11, 20.82], [-5.71, 8.14, 22.66], [-0.03, 1.46, 22.73], [-3.86, 10.55, 24.14], [1.93, 4.02, 24.58], [-1.93, 2.34, 7.83], [-0.01, 6.64, 7.23], [-0.0, 5.44, 9.28], [-1.92, 4.08, 9.37], [-1.92, 2.7, 11.3], [-0.0, 6.77, 11.26], [0.0, 5.43, 13.2], [-1.92, 4.08, 13.2], [-1.92, 2.72, 15.12], [0.0, 6.79, 15.12], [0.0, 5.43, 17.04], [-1.92, 4.08, 17.04], [-1.92, 2.72, 18.96], [-0.0, 6.79, 18.96], [-0.02, 5.47, 20.95], [-1.92, 4.06, 20.91], [-1.99, 2.81, 22.93], [-0.0, 6.77, 22.94], [-0.05, 5.27, 24.86], [-1.95, 3.89, 24.99], [-4.65, 7.08, 46.45], [1.98, 3.37, 46.53], [-3.88, 3.28, 45.73], [-1.37, 1.89, 45.38], [1.8, 5.05, 45.2], [-2.92, 7.39, 45.44], [-2.06, 9.19, 44.58], [-1.94, 4.56, 44.31], [-5.36, 6.04, 44.74], [-2.73, 2.81, 44.41], [-4.0, 10.43, 44.22], [0.46, 6.48, 43.98], [0.39, 1.69, 43.92], [1.37, 3.65, 43.53], [-3.36, 6.09, 43.47], [-4.13, 3.55, 43.18], [-1.39, 2.61, 42.81], [-3.04, 8.27, 42.82], [-0.35, 4.73, 42.52], [-4.55, 9.65, 42.11], [-1.85, 6.13, 41.87], [0.48, 0.94, 41.78], [-4.58, 5.67, 41.44], [-1.39, 8.25, 41.29], [1.49, 5.34, 41.24], [-1.55, 1.9, 40.61], [-5.3, 8.11, 40.44], [-0.84, 4.0, 40.44], [-5.97, 6.26, 40.3], [-3.41, 3.09, 40.15], [-2.79, 9.85, 40.14], [-2.7, 5.19, 39.98], [-1.87, 7.15, 39.34], [1.0, 4.27, 39.3], [0.31, 1.49, 39.19], [-4.75, 6.12, 38.81], [1.38, 6.4, 38.71], [-3.56, 8.26, 38.46], [-0.11, 7.8, 38.06], [2.63, 4.23, 37.81], [-2.77, 4.5, 37.71], [-0.14, 3.71, 37.34], [-0.83, 0.93, 37.22], [-1.8, 8.92, 37.18], [-4.81, 5.44, 36.54], [-0.88, 6.21, 36.37], [-4.11, 7.54, 36.37], [-1.55, 4.37, 36.23], [-6.67, 6.63, 36.08], [-2.22, 2.52, 36.07], [1.72, 3.3, 35.91], [2.55, 5.25, 35.27], [-2.26, 7.8, 35.24], [-2.95, 5.02, 35.12], [-0.32, 4.22, 34.74], [-5.73, 4.5, 34.64], [0.86, 6.36, 34.39], [-7.22, 5.9, 33.99], [-0.63, 7.77, 33.74], [1.65, 2.61, 33.64], [-3.4, 7.25, 33.27], [-4.09, 4.47, 33.15], [-1.23, 1.58, 33.11], [-0.39, 3.54, 32.47], [-4.14, 9.75, 32.3], [0.32, 5.64, 32.3], [-4.81, 7.9, 32.16], [-2.25, 4.73, 32.02], [-5.48, 6.05, 32.01], [-1.54, 6.83, 31.84], [-4.59, 3.37, 31.23], [2.16, 5.89, 31.16], [1.47, 3.1, 31.02], [-3.6, 7.78, 30.66], [-1.25, 2.57, 30.6], [-6.24, 4.48, 30.32], [-2.76, 3.98, 29.98], [-0.07, 0.41, 29.59], [-1.71, 6.14, 29.64], [1.1, 5.23, 29.17], [0.26, 2.57, 28.99], [-4.47, 5.07, 28.99], [-3.54, 7.01, 28.4], [0.28, 7.72, 28.58], [-2.89, 9.16, 28.17], [-0.41, 5.95, 28.2], [-5.47, 8.13, 27.83], [-1.12, 4.18, 28.2], [2.86, 4.93, 27.76], [-0.1, 1.29, 26.97], [-4.77, 3.66, 27.29], [-1.65, 6.86, 27.1], [0.62, 5.64, 26.6], [-4.26, 5.9, 26.38], [-6.0, 7.12, 26.02]], "relaxed_positions_A": [[-1.93, 7.77, 7.83], [-3.85, 6.64, 7.23], [-3.84, 5.44, 9.28], [-5.77, 4.08, 9.37], [-1.92, 8.14, 11.3], [-3.84, 6.77, 11.26], [-3.84, 5.43, 13.2], [-1.92, 9.51, 13.2], [-1.92, 8.15, 15.12], [-3.84, 6.79, 15.12], [-3.84, 5.43, 17.04], [-1.92, 9.51, 17.04], [-1.92, 8.15, 18.96], [-3.84, 6.79, 18.96], [-3.83, 5.41, 20.87], [-1.91, 9.5, 20.87], [-1.91, 8.1, 22.76], [-3.82, 6.76, 22.8], [-3.73, 5.29, 24.66], [-1.93, 9.46, 24.65], [-5.77, 7.77, 7.83], [-0.01, 1.2, 7.23], [-0.0, 0.0, 9.28], [1.92, 4.08, 9.37], [-5.76, 8.14, 11.3], [-0.0, 1.34, 11.26], [0.0, 0.0, 13.2], [1.92, 4.08, 13.2], [1.92, 2.72, 15.12], [0.0, 1.36, 15.12], [0.0, 0.0, 17.04], [1.92, 4.08, 17.04], [1.92, 2.72, 18.96], [0.0, 1.36, 18.96], [-7.67, 5.43, 20.85], [1.91, 4.11, 20.83], [-5.7, 8.14, 22.67], [-0.02, 1.47, 22.73], [-3.85, 10.57, 24.16], [1.94, 4.03, 24.59], [-1.93, 2.34, 7.83], [-0.01, 6.64, 7.23], [-0.0, 5.44, 9.28], [-1.92, 4.08, 9.37], [-1.92, 2.7, 11.3], [-0.0, 6.77, 11.26], [0.0, 5.43, 13.2], [-1.92, 4.08, 13.2], [-1.92, 2.72, 15.12], [0.0, 6.79, 15.12], [0.0, 5.43, 17.04], [-1.92, 4.08, 17.04], [-1.92, 2.72, 18.96], [0.0, 6.79, 18.96], [-0.02, 5.47, 20.95], [-1.92, 4.06, 20.91], [-1.99, 2.81, 22.94], [0.0, 6.76, 22.95], [-0.05, 5.27, 24.88], [-1.94, 3.88, 25.0], [-4.65, 7.08, 46.46], [1.98, 3.37, 46.53], [-3.89, 3.28, 45.73], [-1.37, 1.89, 45.39], [1.79, 5.05, 45.2], [-2.93, 7.39, 45.44], [-2.06, 9.19, 44.58], [-1.94, 4.56, 44.32], [-5.36, 6.04, 44.75], [-2.74, 2.81, 44.41], [-4.0, 10.43, 44.23], [0.45, 6.48, 43.99], [0.39, 1.7, 43.92], [1.37, 3.65, 43.54], [-3.37, 6.09, 43.47], [-4.14, 3.55, 43.18], [-1.4, 2.61, 42.82], [-3.04, 8.27, 42.83], [-0.35, 4.73, 42.53], [-4.55, 9.65, 42.12], [-1.85, 6.13, 41.87], [0.47, 0.94, 41.79], [-4.59, 5.67, 41.44], [-1.4, 8.25, 41.3], [1.48, 5.34, 41.25], [-1.55, 1.9, 40.62], [-5.3, 8.11, 40.45], [-0.85, 4.0, 40.44], [-5.97, 6.27, 40.3], [-3.41, 3.09, 40.16], [-2.8, 9.85, 40.15], [-2.7, 5.19, 39.99], [-1.87, 7.15, 39.35], [1.0, 4.27, 39.31], [0.31, 1.49, 39.19], [-4.75, 6.12, 38.82], [1.38, 6.4, 38.72], [-3.57, 8.26, 38.47], [-0.11, 7.8, 38.06], [2.63, 4.23, 37.82], [-2.77, 4.51, 37.72], [-0.14, 3.71, 37.34], [-0.83, 0.93, 37.22], [-1.81, 8.92, 37.19], [-4.82, 5.44, 36.55], [-0.88, 6.21, 36.38], [-4.11, 7.54, 36.37], [-1.55, 4.37, 36.23], [-6.68, 6.63, 36.09], [-2.22, 2.52, 36.08], [1.72, 3.3, 35.92], [2.55, 5.25, 35.28], [-2.27, 7.8, 35.24], [-2.96, 5.02, 35.12], [-0.33, 4.22, 34.75], [-5.73, 4.5, 34.65], [0.86, 6.36, 34.4], [-7.22, 5.9, 34.0], [-0.63, 7.77, 33.75], [1.65, 2.61, 33.65], [-3.41, 7.25, 33.27], [-4.1, 4.47, 33.15], [-1.23, 1.58, 33.12], [-0.4, 3.54, 32.48], [-4.15, 9.75, 32.31], [0.31, 5.64, 32.3], [-4.82, 7.9, 32.16], [-2.26, 4.73, 32.02], [-5.48, 6.05, 32.01], [-1.55, 6.83, 31.85], [-4.59, 3.37, 31.24], [2.16, 5.89, 31.17], [1.47, 3.1, 31.03], [-3.6, 7.77, 30.67], [-1.25, 2.57, 30.61], [-6.24, 4.48, 30.33], [-2.76, 3.98, 29.99], [-0.07, 0.42, 29.6], [-1.72, 6.14, 29.64], [1.1, 5.23, 29.18], [0.26, 2.57, 29.0], [-4.47, 5.07, 29.01], [-3.54, 7.01, 28.4], [0.27, 7.72, 28.61], [-2.89, 9.16, 28.19], [-0.42, 5.95, 28.21], [-5.47, 8.13, 27.84], [-1.12, 4.18, 28.2], [2.86, 4.93, 27.78], [-0.08, 1.27, 26.97], [-4.78, 3.67, 27.3], [-1.65, 6.87, 27.11], [0.62, 5.66, 26.61], [-4.26, 5.9, 26.4], [-5.99, 7.13, 26.02]], "largest_force_eV_per_A": 0.024}, "run_times": ["structure search with the learned potential PET-MAD and D3 (155 atoms): 367 s on 16 vCPUs (Intel Xeon).", "r²SCAN+rVV10 potentials and edges of a bulk crystal in our DFT code, 2 runs (2 to 19 atoms): 3 to 6 s each on 16 vCPUs (AMD EPYC, Intel Xeon).", "HSE06 band edges of a bulk crystal in our DFT code (2 atoms): 8 s on 16 vCPUs (Intel Xeon).", "HSE06 band edges of a bulk crystal in our DFT code (19 atoms): 8 s on 60 vCPUs (AMD EPYC).", "r²SCAN+rVV10 relaxation of a slab in our DFT code, 5 runs (60 to 155 atoms): 44 to 803 s each on 16 vCPUs (AMD EPYC, Intel Xeon).", "r²SCAN+rVV10 single point of a slab in our DFT code, 5 runs (60 to 155 atoms): 16 to 203 s each on 16 vCPUs (AMD EPYC)."]}